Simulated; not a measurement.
{"material": "I4/mmm WSi₂(001) on P4₂/mmc PtS(101)", "family": "metals on semiconductors and insulators", "design": {"substrate": "PtS", "film": "WSi2", "fit": 1}, "method": "One abrupt interface between two stoichiometric slabs in vacuum, at 0 K, with the film strained to the substrate. Indices are on the axes of each space group's standard setting. Each crystal was relaxed beforehand in r²SCAN+rVV10 in VASP. The learned potential PET-MAD ranked its faces and endings, and with D3 chose the arrangement, and but for magnetic metals and some other magnets set the film's thinning and inner displacements and each slab's far face, which DFT holds as they are. r²SCAN+rVV10 in our DFT code (PAW, 480 eV, dipole correction) relaxed up to 6 Å on each side of the interface, and the same atoms of each slab alone, for up to three pairs of endings. The values are those of the pair with the highest work of separation less the cost of its two cuts, which is the potential's less what the bare slabs gain in DFT. Band edges are those of the unstrained bulk crystals in HSE06, plus any spin–orbit shift from r²SCAN in VASP, lined up by the atoms' potentials in each slab's middle, and followed to the interface along any field there.", "check_against_measurements": {"summary": "The barriers were compared with published measurements on 249 pairs, whatever face was measured and with a pair's two barriers related by its measured gap, and were 0.45 eV off for electrons and 0.53 for holes (root mean square), with the largest misses on wide gaps. Their differences between two substrates under one metal beat predicting none, though for electrons only narrowly without the gaps of over 5 eV, but those between two metals on one substrate didn't: they were 0.44 eV off against 0.38, though 70% of those measured at 0.2 eV or more had the right sign. The works were compared with those of 62 pairs, mostly from liquid drops on ceramics or glass and then raised by 28% (the median by which the solid metals' calculated surface energies exceed their liquids' measured surface tensions), and were 0.76 J/m² too high on average, most of all on nitrides, SiC and diamond, and their differences were worse than predicting none (1.04 against 0.54 J/m²). The dipole is unchecked. Where two metals' barriers were calculated to differ by 0.65 eV or more, the measured difference was typically a third of that, so a ranking of metals is the calculation's, and may not hold in real contacts. The 25 electron barriers that were calculated at 0.6 eV or less, with 1.5 eV or more for holes, were 0.5 eV too low on average. About a fifth of the library was added after this comparison: most of its magnets, ordered alloys and semimetals, every crystal of over 24 atoms, and those with Pr, Nd or a noble gas. Eleven electron barriers with those metals, seven of them Cr's, were then 0.77 eV off, or 0.43 without Cr on BN, which was 2.2 eV too low. Three more were stopped unfinished.", "properties": {"electron barrier": {"bar": "missed, with an error in a change of substrate of 0.63 eV, against a bar of 0.40 and 1.31 for predicting no change", "least_change_taken_as_resolved": "0.65 eV"}, "hole barrier": {"bar": "missed, with an error in a change of substrate of 0.80 eV, against a bar of 0.40 and 1.71 for predicting no change", "least_change_taken_as_resolved": "0.8 eV"}}, "failed": {"a barrier's change between two metals on one substrate": "an error of 0.44 eV, against a bar of 0.40 and 0.38 for predicting no change", "work of separation": "an error in a change of 1.04 J/m², against a bar of 0.45 and 0.54 for predicting no change"}}, "known_limit": "Against measurements of liquid metals on crystals with a gap, this method's works of separation did worse than predicting no change. They are those of ideal, clean faces, and can be many times the measured ones, above all on diamond, SiC and nitrides.", "warnings": ["Nothing tests how far the two crystals would react in time, or whether this interface could be grown. Other faces, endings or oxygen contents can give very different values."], "caution": "Some of these results are doubtful; see the notes after them.", "substrate": {"formula": "PtS", "space_group": "P4_2/mmc", "lattice_lengths_A": [3.476, 3.476, 6.121], "face": "(101)", "cells_in_the_ending": 1, "outer_planes_before_relaxing": "S, Pt₂ at 0.8 Å, S at 1.5 Å", "on_the_relaxed_bare_face": "each element's outermost atom lies at a depth of 0.0 Å for S and 0.8 Å for Pt", "hse06_gap_eV": 1.57, "r2scan_rvv10_gap_without_spin_orbit_coupling_eV": 0.8, "spin_orbit_coupling_included": true, "bare_ionisation_energy_eV": 6.04, "bare_electron_affinity_eV": 4.47}, "film": {"formula": "WSi2", "space_group": "I4/mmm", "lattice_lengths_A": [3.204, 3.204, 7.795], "face": "(001)", "cells_in_the_ending": 1, "outer_planes_before_relaxing": "Si, W at 1.3 Å, Si at 2.6 Å", "on_the_relaxed_bare_face": "each element's outermost atom lies at a depth of 0.0 Å for Si and 1.3 Å for W", "note": "The lattice lengths are the unstrained crystal's, and the bare levels the strained film's.", "bare_work_function_eV": 4.63}, "fit": "5 cells of WSi₂(001) on 2 of PtS(101), with [2-10] along [010], in 48.9 Å² and 109 atoms; the film is strained by −1.7% and −2.9% in the plane and +1.0% along its normal", "values": {"electron_barrier_eV": 0.95, "hole_barrier_eV": 0.62, "work_of_separation_J_per_m2": 2.5, "shortest_distance_across_A": 2.21, "interface_dipole_eV": -0.79}, "standard_errors": {}, "definitions": {"electron_barrier_eV": "The substrate's conduction edge less the Fermi level.", "hole_barrier_eV": "The Fermi level less the substrate's valence edge.", "work_of_separation_J_per_m2": "The energy to part the interface into two relaxed slabs, with the film still strained.", "shortest_distance_across_A": "The shortest distance between an atom of the substrate and one of the film.", "interface_dipole_eV": "How far joining raises the film's levels against the substrate's, from where a common vacuum level puts them."}, "search": ["the learned potential PET-MAD, with D3's dispersion, relaxed 32 placings, and has a work of separation of 2.62 J/m² for this one", "PtS ends, before relaxing and in one cell of its face, in S, Pt₂ at 0.8 Å, S at 1.5 Å", "WSi₂ ends, before relaxing and in one cell of its face, in Si, W at 1.3 Å, Si at 2.6 Å"], "other_endings": [], "bonding": "shortest distance across 2.21 Å (Si–S, the film's atom first); contacts within 1.17 times their covalent radii and 0.7 Å of both atoms' shortest: Si–S 4.1 per nm² at 2.21–2.24 Å, Si–Pt 12.3 per nm² at 2.35–2.81 Å, W–Pt 2.0 per nm² at 2.82 Å", "structure": {"cell_A": [[6.953, 0.0, 0.0], [0.0, 7.04, 0.0], [0.0, 0.0, 48.0]], "symbols": "S Pt Pt S S Pt Pt S S Pt Pt S S Pt Pt S S Pt Pt S S Pt Pt S S Pt Pt S S Pt Pt S S Pt Pt S S Pt Pt S S Pt Pt S S Pt Pt S S Pt Pt S S Pt Pt S S Pt Pt S S Pt Pt S Si W Si Si W Si Si W Si Si W Si Si W Si Si W Si Si W Si Si W Si Si W Si Si W Si Si W Si Si W Si Si W Si Si W Si Si W Si", "substrate_atoms": 64, "positions_from_the_learned_potential_A": [[6.95, 3.45, 6.57], [1.74, 2.14, 7.36], [0.0, 5.55, 7.38], [0.0, 0.76, 8.02], [0.0, 5.12, 9.58], [1.74, 3.78, 10.29], [0.0, 0.27, 10.3], [0.0, 2.45, 11.06], [0.0, 6.83, 12.56], [1.74, 5.5, 13.32], [0.0, 1.98, 13.32], [0.0, 4.16, 14.07], [0.0, 1.5, 15.58], [1.74, 0.17, 16.34], [0.0, 3.69, 16.34], [0.0, 5.88, 17.09], [0.0, 3.22, 18.61], [1.74, 1.89, 19.36], [0.0, 5.41, 19.36], [0.0, 0.56, 20.12], [0.0, 4.94, 21.63], [1.74, 3.61, 22.38], [0.0, 0.09, 22.38], [0.0, 2.28, 23.14], [0.01, 6.64, 24.64], [1.75, 5.29, 25.35], [6.95, 1.81, 25.39], [0.01, 3.98, 26.08], [0.07, 1.2, 27.6], [1.8, 6.83, 28.15], [6.51, 2.45, 29.52], [0.08, 5.29, 28.79], [3.48, 3.45, 6.57], [5.21, 2.14, 7.36], [3.48, 5.55, 7.38], [3.48, 0.76, 8.02], [3.48, 5.12, 9.58], [5.22, 3.78, 10.29], [3.48, 0.27, 10.3], [3.48, 2.45, 11.06], [3.48, 6.83, 12.56], [5.21, 5.5, 13.32], [3.48, 1.98, 13.32], [3.48, 4.16, 14.07], [3.48, 1.5, 15.58], [5.21, 0.17, 16.34], [3.48, 3.69, 16.34], [3.48, 5.88, 17.09], [3.48, 3.22, 18.61], [5.21, 1.89, 19.36], [3.48, 5.41, 19.36], [3.48, 0.56, 20.12], [3.48, 4.94, 21.63], [5.21, 3.61, 22.38], [3.48, 0.09, 22.38], [3.48, 2.28, 23.14], [3.49, 6.64, 24.64], [5.23, 5.3, 25.37], [3.52, 1.79, 25.4], [3.49, 3.96, 26.15], [3.58, 1.25, 27.66], [5.31, 6.86, 28.36], [3.78, 3.41, 28.53], [3.51, 5.59, 28.99], [0.02, 4.75, 41.43], [0.71, 6.86, 40.09], [0.01, 4.75, 38.84], [0.71, 6.86, 37.52], [0.01, 4.75, 36.21], [0.7, 6.87, 34.9], [0.02, 4.74, 33.59], [0.71, 6.87, 32.34], [0.03, 4.76, 30.95], [1.41, 1.94, 41.43], [2.1, 4.05, 40.09], [1.4, 1.93, 38.84], [2.1, 4.05, 37.52], [1.4, 1.94, 36.21], [2.1, 4.04, 34.9], [1.4, 1.93, 33.58], [2.1, 4.05, 32.33], [1.36, 1.96, 30.98], [4.19, 3.34, 41.43], [4.88, 5.45, 40.09], [4.19, 3.34, 38.84], [4.88, 5.45, 37.52], [4.18, 3.34, 36.21], [4.88, 5.45, 34.89], [4.18, 3.33, 33.56], [4.9, 5.44, 32.34], [4.19, 3.26, 30.86], [5.58, 0.53, 41.43], [6.27, 2.64, 40.09], [5.58, 0.53, 38.84], [6.27, 2.64, 37.52], [5.57, 0.53, 36.21], [6.27, 2.64, 34.9], [5.57, 0.54, 33.56], [6.25, 2.66, 32.33], [5.58, 0.57, 30.88], [2.8, 6.16, 41.43], [3.49, 1.23, 40.09], [2.79, 6.16, 38.84], [3.49, 1.23, 37.52], [2.79, 6.16, 36.21], [3.49, 1.23, 34.89], [2.8, 6.16, 33.6], [3.48, 1.21, 32.28], [2.82, 6.11, 31.04]], "relaxed_positions_A": [[6.95, 3.45, 6.57], [1.74, 2.14, 7.36], [0.0, 5.55, 7.38], [0.0, 0.76, 8.02], [0.0, 5.12, 9.58], [1.74, 3.78, 10.29], [0.0, 0.27, 10.3], [0.0, 2.45, 11.06], [0.0, 6.83, 12.56], [1.74, 5.5, 13.32], [0.0, 1.98, 13.32], [0.0, 4.16, 14.07], [0.0, 1.5, 15.58], [1.74, 0.17, 16.34], [0.0, 3.69, 16.34], [0.0, 5.88, 17.09], [0.0, 3.22, 18.61], [1.74, 1.89, 19.36], [0.0, 5.41, 19.36], [0.0, 0.56, 20.12], [0.0, 4.94, 21.63], [1.74, 3.61, 22.38], [0.0, 0.09, 22.38], [0.0, 2.28, 23.14], [0.01, 6.62, 24.63], [1.74, 5.27, 25.33], [6.95, 1.8, 25.4], [0.01, 3.96, 26.12], [0.09, 1.17, 27.61], [1.81, 6.79, 28.15], [6.54, 2.43, 29.54], [0.08, 5.26, 28.84], [3.48, 3.45, 6.57], [5.21, 2.14, 7.36], [3.48, 5.55, 7.38], [3.48, 0.76, 8.02], [3.48, 5.12, 9.58], [5.22, 3.78, 10.29], [3.48, 0.27, 10.3], [3.48, 2.45, 11.06], [3.48, 6.83, 12.56], [5.21, 5.5, 13.32], [3.48, 1.98, 13.32], [3.48, 4.16, 14.07], [3.48, 1.5, 15.58], [5.21, 0.17, 16.34], [3.48, 3.69, 16.34], [3.48, 5.88, 17.09], [3.48, 3.22, 18.61], [5.21, 1.89, 19.36], [3.48, 5.41, 19.36], [3.48, 0.56, 20.12], [3.48, 4.94, 21.63], [5.21, 3.61, 22.38], [3.48, 0.09, 22.38], [3.48, 2.28, 23.14], [3.49, 6.63, 24.64], [5.23, 5.27, 25.34], [3.53, 1.77, 25.41], [3.49, 3.95, 26.15], [3.58, 1.24, 27.66], [5.31, 6.85, 28.36], [3.73, 3.41, 28.56], [3.52, 5.59, 29.02], [0.01, 4.79, 41.45], [0.7, 6.9, 40.11], [0.01, 4.78, 38.86], [0.7, 6.9, 37.54], [0.01, 4.79, 36.23], [0.69, 6.9, 34.92], [0.02, 4.78, 33.62], [0.69, 6.9, 32.32], [0.05, 4.76, 30.99], [1.4, 1.97, 41.45], [2.09, 4.08, 40.11], [1.4, 1.97, 38.86], [2.09, 4.08, 37.54], [1.4, 1.97, 36.23], [2.09, 4.07, 34.93], [1.38, 1.97, 33.58], [2.1, 4.09, 32.35], [1.38, 2.06, 31.0], [4.18, 3.38, 41.45], [4.87, 5.49, 40.11], [4.18, 3.38, 38.86], [4.87, 5.49, 37.54], [4.18, 3.38, 36.23], [4.88, 5.49, 34.92], [4.19, 3.38, 33.59], [4.9, 5.48, 32.36], [4.19, 3.24, 30.86], [5.57, 0.56, 41.45], [6.26, 2.67, 40.11], [5.57, 0.56, 38.86], [6.26, 2.67, 37.54], [5.57, 0.56, 36.23], [6.26, 2.68, 34.93], [5.56, 0.58, 33.57], [6.24, 2.71, 32.33], [5.53, 0.63, 30.86], [2.79, 6.19, 41.45], [3.48, 1.27, 40.11], [2.79, 6.19, 38.86], [3.48, 1.26, 37.54], [2.79, 6.19, 36.23], [3.49, 1.27, 34.92], [2.8, 6.19, 33.62], [3.47, 1.23, 32.25], [2.84, 6.12, 31.09]], "largest_force_eV_per_A": 0.065}, "notes_on_the_results": {"warnings": ["The joined cell has rearranged, moving an atom of Pt in PtS by 1.6 Å, and another search could end elsewhere."]}, "run_times": ["structure search with the learned potential PET-MAD and D3 (109 atoms): 147 s on 16 vCPUs (AMD EPYC).", "r²SCAN+rVV10 potentials and edges of a bulk crystal in our DFT code (4 atoms): 8 s on 16 vCPUs (Intel Xeon).", "HSE06 band edges of a bulk crystal in our DFT code (4 atoms): 8 s on 16 vCPUs (Intel Xeon).", "r²SCAN+rVV10 relaxation of a slab in our DFT code, 3 runs (45 to 109 atoms): 41 to 217 s each on 16 vCPUs (AMD EPYC).", "r²SCAN+rVV10 single point of a slab in our DFT code, 3 runs (45 to 109 atoms): 49 to 475 s each on 16 vCPUs (AMD EPYC, Intel Xeon)."]}